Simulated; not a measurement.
{"property": "how strain changes a point defect's energies", "host": "diamond", "formula": "C", "defect": "Y on a site of C", "symbol": "Y_C", "method": "Plane-wave PAW DFT, in a supercell of 256 sites with one k-point away from Γ, Gaussian smearing of 0.01 eV and no symmetry, at 0 K and without vibrations, dispersion or spin–orbit coupling. Each charge starts from its own lowest site, structure and spin, which a search of many sites, rebonded shapes and random moves had found in r²SCAN and HSE06, without strain. Other low shapes or spins were tried again here, and any that came lower was taken. HSE06 relaxed the atoms to 0.005 eV/Å without strain, and to 0.01 at each strain of the series. DD-r²SCAN and r²SCAN each moved the atoms again, without strain. Each method has its own lattice and elastic constants, and its cutoff's middle is 390 eV in HSE06, 450 eV in DD-r²SCAN and 450 eV in r²SCAN. DD-r²SCAN is a dielectric-dependent global hybrid on r²SCAN, whose 17.3% of exact exchange is the inverse of r²SCAN's optical permittivity. G₀W₀ gives only the slope of the host's gap, on r²SCAN's orbitals and lattice and among 6×6×6 k-points. Each relaxed cell was searched for lower electronic states, with an open shell's net spin held. A strained one starts from the unstrained structure and magnetic order, so another form may come lower under strain. Dipoles come from the stress less the perfect supercell's, averaged over the defect's own symmetry. Charged formation energies have Kumagai and Oba's correction, with r²SCAN's static permittivity and its slope in the strain. Their dipoles take the band edge's own slope, in place of the program's estimated offset.", "known_error": "Against measurements, and as a share of their mean size, HSE06 missed the volumes of 12 dopants in Si, Ge, GaAs and diamond by 20% on average, the pressure shifts of 16 levels in Si, Ge, GaAs and InP by 19%, and the traceless dipoles of 6 defects in Si and diamond by 26%, with every clear sign right. Most of those levels' shifts are largely the band's own. No other host was checked, and so no oxide or nitride.", "definitions": "Strain and stress are positive in tension. The conventional cell's a lies along x and its b in the plane of x and y, and tensors are listed as xx, yy, zz, yz, xz and xy. The elastic dipole is minus the formation energy's slope in the strain, with the atoms' chemical potentials fixed. The relaxation volume is that energy's slope in the pressure, where 1 Å³ is 6.24 meV/GPa. It's the crystal's change of volume at a fixed number of sites. An atom's listed neighbours are only its nearest, and may leave out bonds that are over about a tenth longer. A charged defect's values depend on where its electrons go, and have the Fermi level tied to the valence band's top unless they name the conduction band. Where a strain splits either edge, dipoles and slopes take its mean, while the series takes the highest valence state and the lowest conduction one. Under biaxial strain the crystal is a film on the named plane with a free face, and under uniaxial stress a bar along the named direction with free sides, both by linear elasticity. Slopes are for the printed orientation under each equivalent plane or direction. The series takes at each sign the one that lowers the energy most, as if the defect could turn. Each charge is oriented and turned by itself, so the difference of two charges' printed slopes needn't be a level's.", "notes": ["At the charge +1: Another spin lay close in the search, so the spin is uncertain.", "By the search it can also take the charge +2, at which it wasn't strained."], "host_crystal": {"space_group": "Fd-3m", "a_b_c_Å": {"HSE06": [3.545, 3.545, 3.545], "DD-r²SCAN": [3.546, 3.546, 3.546], "r²SCAN": [3.56, 3.56, 3.56]}, "volume_per_atom_Å3": {"HSE06": 5.57, "DD-r²SCAN": 5.57, "r²SCAN": 5.64}, "bulk_modulus_GPa": {"HSE06": 471, "DD-r²SCAN": 471, "r²SCAN": 451}, "elastic_constants_in_HSE06_GPa": {"C11": 1138, "C12": 137, "C44": 609}, "band_gap_eV": {"HSE06": 5.33, "DD-r²SCAN": 5.62, "r²SCAN": 4.36}, "gap_under_pressure_meV_per_GPa": {"HSE06": 5.3, "DD-r²SCAN": 5.4, "r²SCAN": 5.1, "G₀W₀": 6.2}, "dipole_to_add_per_unit_charge_for_the_conduction_band_in_HSE06_eV": [2.5, 2.5, 2.5, 0.0, 0.0, 0.0]}, "states": [{"charge": 1, "net_spin_μB": 0, "structure_in_HSE06": {"point_group_within_0.04_Å": "mm2", "in_words": "One Y has 4 C at 1.95 to 2.03 Å, 4 C at 2.38 Å and 10 C at 2.57 to 2.80 Å, and lies 0.32 Å from a site of C, which in the perfect crystal has 4 neighbours at a mean 1.53 Å. The host's other largest moves are C by 0.58 Å and C by 0.58 Å. The largest moments, in μB, are 0.38 on C and -0.38 on C.", "nearest_atoms_Å": ["Y 0.00 0.00 0.00", "C -1.25 0.84 -1.24", "C 1.24 0.84 1.25", "C 1.03 -1.41 -1.03", "C -1.03 -1.40 1.03", "C 1.85 1.50 0.04", "C -1.85 1.50 -0.04", "C 0.04 1.50 1.85", "C -0.04 1.50 -1.85", "C -1.80 -0.36 1.80", "C 1.80 -0.36 -1.80", "C 1.85 -0.33 1.85", "C -1.85 -0.33 -1.85", "C -0.88 2.35 0.88", "C 0.87 2.35 -0.88", "C 0.01 -2.14 -1.81", "C -1.81 -2.14 0.01", "C -0.01 -2.14 1.81", "C 1.81 -2.14 -0.01"]}, "Bader_charges_and_volumes_in_HSE06": "Y +1.67 e and 9.7 Å³", "elastic_dipole_eV": {"HSE06": [49.2, 48.0, 49.2, 0.0, 14.8, 0.0], "DD-r²SCAN": [49.9, 49.6, 49.9, 0.0, 13.2, 0.0], "r²SCAN": [49.2, 47.1, 49.2, 0.0, 14.8, 0.0]}, "relaxation_volume_Å3": {"HSE06": 16.6, "DD-r²SCAN": 16.9, "r²SCAN": 17.2}, "relaxation_volume_with_the_Fermi_level_at_the_conduction_band_Å3": {"HSE06": 17.5, "DD-r²SCAN": 17.8, "r²SCAN": 18.0}, "slopes_of_the_formation_energy": {"meV_per_%_of_biaxial_strain": {"(0 0 1), (1 0 0)": {"HSE06": -853, "DD-r²SCAN": -885, "r²SCAN": -857}, "(0 1 0)": {"HSE06": -868, "DD-r²SCAN": -888, "r²SCAN": -882}}, "meV_per_%_of_strain_under_uniaxial_stress": {"[1 1 0], [1 -1 0], [0 1 1], [0 1 -1]": {"HSE06": -422, "DD-r²SCAN": -438, "r²SCAN": -423}, "[1 0 -1]": {"HSE06": -280, "DD-r²SCAN": -306, "r²SCAN": -286}, "[1 0 1]": {"HSE06": -579, "DD-r²SCAN": -573, "r²SCAN": -585}}}}, {"charge": 0, "net_spin_μB": 1, "structure_in_HSE06": {"point_group_within_0.04_Å": "mm2", "in_words": "One Y has 4 C at 1.93 to 2.03 Å, 4 C at 2.40 Å and 10 C at 2.56 to 2.78 Å, and lies 0.30 Å from a site of C, which in the perfect crystal has 4 neighbours at a mean 1.53 Å. The host's other largest moves are C by 0.55 Å, C by 0.55 Å, C by 0.31 Å and C by 0.31 Å. The largest moments, in μB, are 0.23 on C, 0.23 on C and 0.15 on Y.", "nearest_atoms_Å": ["Y 0.00 0.00 0.00", "C -1.22 -1.22 -0.86", "C 1.22 1.22 -0.86", "C 1.05 -1.05 1.39", "C -1.05 1.05 1.39", "C 1.85 0.05 -1.53", "C -0.05 -1.85 -1.53", "C 0.05 1.85 -1.53", "C -1.85 -0.05 -1.53", "C -1.80 1.80 0.33", "C 1.80 -1.80 0.33", "C 1.86 1.86 0.28", "C -1.86 -1.86 0.28", "C 0.88 -0.88 -2.38", "C -0.88 0.88 -2.38", "C 0.01 -1.81 2.11", "C -1.81 0.01 2.11", "C 1.81 -0.01 2.11", "C -0.01 1.81 2.11"]}, "Bader_charges_and_volumes_in_HSE06": "Y +1.64 e and 9.8 Å³", "elastic_dipole_eV": {"HSE06": [50.0, 50.0, 47.8, 0.0, 0.0, 15.6], "DD-r²SCAN": [50.9, 50.9, 48.5, 0.0, 0.0, 15.9], "r²SCAN": [49.8, 49.8, 47.3, 0.0, 0.0, 15.0]}, "relaxation_volume_Å3": {"HSE06": 16.8, "DD-r²SCAN": 17.1, "r²SCAN": 17.4}, "slopes_of_the_formation_energy": {"meV_per_%_of_biaxial_strain": {"(0 0 1)": {"HSE06": -885, "DD-r²SCAN": -911, "r²SCAN": -893}, "(0 1 0), (1 0 0)": {"HSE06": -858, "DD-r²SCAN": -882, "r²SCAN": -864}}, "meV_per_%_of_strain_under_uniaxial_stress": {"[1 1 0]": {"HSE06": -596, "DD-r²SCAN": -612, "r²SCAN": -593}, "[1 -1 0]": {"HSE06": -280, "DD-r²SCAN": -290, "r²SCAN": -289}, "[1 0 -1], [0 1 1], [1 0 1], [0 1 -1]": {"HSE06": -425, "DD-r²SCAN": -437, "r²SCAN": -426}}}}, {"charge": -1, "net_spin_μB": 0, "structure_in_HSE06": {"point_group_within_0.04_Å": "-43m", "in_words": "One Y has 4 C at 1.98 Å and 12 C at 2.58 Å, and lies on a site of C, which in the perfect crystal has 4 neighbours at a mean 1.53 Å. The host's other largest moves are C by 0.44 Å, C by 0.44 Å, C by 0.44 Å and C by 0.44 Å.", "nearest_atoms_Å": ["Y 0.00 0.00 0.00", "C -1.14 -1.14 -1.14", "C 1.14 1.14 -1.14", "C 1.14 -1.14 1.14", "C -1.14 1.14 1.14", "C -1.83 1.83 0.04", "C 0.04 -1.83 1.83", "C -1.83 -1.83 -0.04", "C 1.83 1.83 -0.04", "C -0.04 -1.83 -1.83", "C 1.83 0.04 -1.83", "C 1.83 -1.83 0.04", "C 1.83 -0.04 1.83", "C -1.83 -0.04 -1.83", "C -0.04 1.83 1.83", "C 0.04 1.83 -1.83", "C -1.83 0.04 1.83"]}, "Bader_charges_and_volumes_in_HSE06": "Y +1.60 e and 10.0 Å³", "elastic_dipole_eV": {"HSE06": [50.5, 50.5, 50.5, 0.0, 0.0, 0.0], "DD-r²SCAN": [51.3, 51.3, 51.3, 0.0, 0.0, 0.0], "r²SCAN": [49.9, 49.9, 49.9, 0.0, 0.0, 0.0]}, "relaxation_volume_Å3": {"HSE06": 17.2, "DD-r²SCAN": 17.4, "r²SCAN": 17.7}, "relaxation_volume_with_the_Fermi_level_at_the_conduction_band_Å3": {"HSE06": 16.3, "DD-r²SCAN": 16.6, "r²SCAN": 16.9}, "slopes_of_the_formation_energy": {"meV_per_%_of_biaxial_strain": {"(0 0 1), (0 1 0), (1 0 0)": {"HSE06": -888, "DD-r²SCAN": -912, "r²SCAN": -891}}, "meV_per_%_of_strain_under_uniaxial_stress": {"[1 1 0], [1 -1 0], [1 0 -1], [0 1 1], [1 0 1], [0 1 -1]": {"HSE06": -440, "DD-r²SCAN": -451, "r²SCAN": -440}}}}], "levels": [{"transition": "(+1/0)", "above_the_valence_band_eV": {"HSE06": 1.16, "DD-r²SCAN": 1.38, "r²SCAN": 0.7}, "growth_of_its_distance_from_the_valence_band_meV_per_GPa": {"HSE06": 1, "DD-r²SCAN": 1, "r²SCAN": 1}, "growth_of_its_distance_from_the_conduction_band_meV_per_GPa": {"HSE06": 4, "DD-r²SCAN": 5, "r²SCAN": 4}}, {"transition": "(0/-1)", "above_the_valence_band_eV": {"HSE06": 2.38, "DD-r²SCAN": 2.51, "r²SCAN": 1.91}, "growth_of_its_distance_from_the_valence_band_meV_per_GPa": {"HSE06": 3, "DD-r²SCAN": 2, "r²SCAN": 2}, "growth_of_its_distance_from_the_conduction_band_meV_per_GPa": {"HSE06": 3, "DD-r²SCAN": 3, "r²SCAN": 3}}], "agreement_of_the_methods": "Each of the defect's volumes and slopes has 3 methods. Of the 18 that aren't close to zero, they agree on every sign, and their range is a median 3% of the largest size.", "series_in_HSE06": {"hydrostatic_pressure": {"volume_change_%": [-1.5, 0.0, 1.5], "pressure_GPa": [7.27, 0.0, -6.85], "band_gap_eV": [5.365, 5.327, 5.29], "charge_+1": {"change_in_formation_energy_meV": [738, 0, -723], "the_same_at_the_conduction_band_meV": [776, 0, -760], "mean_distance_from_Y_to_its_4_nearest_C_Å": [1.98, 1.989, 1.998]}, "charge_0": {"change_in_formation_energy_meV": [746, 0, -732], "mean_distance_from_Y_to_its_4_nearest_C_Å": [1.972, 1.981, 1.989]}, "charge_-1": {"change_in_formation_energy_meV": [765, 0, -751], "mean_distance_from_Y_to_its_4_nearest_C_Å": [1.969, 1.976, 1.984]}, "(+1/0)_above_the_valence_band_eV": [1.166, 1.158, 1.149], "(0/-1)_above_the_valence_band_eV": [2.397, 2.378, 2.359]}, "biaxial_strain_on_(0 0 1)_unless_another_is_named": {"strain_%": [-2.0, -1.0, 0.0, 1.0, 2.0], "stress_GPa": [-26.75, -12.89, 0.0, 11.97, 23.08], "volume_change_per_unit_strain": 1.76, "band_gap_eV": [5.068, 5.2, 5.327, 4.951, 4.59], "rise_of_the_valence_top_beyond_its_mean_slope_meV": [146, 69, 0, 130, 254], "what_spin–orbit_coupling_would_add_to_that_rise_meV": [0, 0, 0, -5, -5], "charge_+1": {"plane": ["(0 0 1)", "(0 0 1)", null, "(0 1 0)", "(0 1 0)"], "change_in_formation_energy_meV": [1798, 909, 0, -743, -1503], "the_same_at_the_conduction_band_meV": [1539, 782, 0, -1119, -2240], "mean_distance_from_Y_to_its_4_nearest_C_Å": [1.965, 1.977, 1.989, 1.998, 2.007]}, "charge_0": {"plane": ["(0 1 0)", "(0 1 0)", null, "(0 0 1)", "(0 0 1)"], "change_in_formation_energy_meV": [1684, 851, 0, -888, -1786], "mean_distance_from_Y_to_its_4_nearest_C_Å": [1.959, 1.97, 1.981, 1.99, 2.0]}, "charge_-1": {"change_in_formation_energy_meV": [1618, 816, 0, -1022, -2043], "mean_distance_from_Y_to_its_4_nearest_C_Å": [1.957, 1.967, 1.976, 1.986, 1.996]}, "(+1/0)_above_the_valence_band_eV": [1.044, 1.099, 1.158, 1.012, 0.875], "(0/-1)_above_the_valence_band_eV": [2.312, 2.344, 2.378, 2.245, 2.121]}, "uniaxial_stress_along_[1 1 0]_unless_another_is_named": {"strain_%": [-1.0, 0.0, 1.0], "stress_GPa": [-12.67, 0.0, 11.93], "volume_change_per_unit_strain": 0.87, "band_gap_eV": [5.246, 5.327, 5.129], "rise_of_the_valence_top_beyond_its_mean_slope_meV": [52, 0, 63], "what_spin–orbit_coupling_would_add_to_that_rise_meV": [-4, 0, -4], "charge_+1": {"direction": ["[1 0 -1]", null, "[1 0 1]"], "change_in_formation_energy_meV": [314, 0, -523], "the_same_at_the_conduction_band_meV": [233, 0, -721], "mean_distance_from_Y_to_its_4_nearest_C_Å": [1.983, 1.989, 1.992]}, "charge_0": {"direction": ["[1 -1 0]", null, "[1 1 0]"], "change_in_formation_energy_meV": [265, 0, -594], "mean_distance_from_Y_to_its_4_nearest_C_Å": [1.976, 1.981, 1.986]}, "charge_-1": {"change_in_formation_energy_meV": [353, 0, -528], "mean_distance_from_Y_to_its_4_nearest_C_Å": [1.972, 1.976, 1.982]}, "(+1/0)_above_the_valence_band_eV": [1.109, 1.158, 1.086], "(0/-1)_above_the_valence_band_eV": [2.466, 2.378, 2.445]}}, "run_times": ["r²SCAN relaxation and search for lower states of the perfect supercell, in the DFT code (256 atoms): 114 s on 8 vCPUs (AMD EPYC).", "r²SCAN relaxation, in the DFT code, 2 runs (256 atoms): 132 to 295 s each on 8 vCPUs (Intel Xeon).", "HSE06 relaxation and search for lower states of the perfect supercell, in the DFT code (256 atoms): 571 s on 8 vCPUs (AMD EPYC).", "HSE06 relaxation, in the DFT code, 2 runs (256 atoms): 16 to 17 s each on one H100.", "HSE06 relaxation and search for lower states, in the DFT code, 3 runs (256 atoms): 23 to 34 s each on one H100.", "HSE06 relaxations and searches for lower states under strain of the perfect supercell, in the DFT code, 3 runs (256 atoms): 35 to 52 s each on one H200.", "HSE06 relaxations and searches for lower states under strain of the perfect supercell, in the DFT code, 4 runs (256 atoms): 32 to 60 s each on one H100.", "HSE06 relaxations and searches for lower states under strain, in the DFT code, 3 runs (256 atoms): 138 to 146 s each on one H100.", "DD-r²SCAN relaxation and search for lower states of the perfect supercell, in the DFT code (256 atoms): 37 s on one H200.", "DD-r²SCAN relaxation and search for lower states, in the DFT code, 3 runs (256 atoms): 32 to 72 s each on one H100.", "r²SCAN relaxation and search for lower states, in the DFT code, 3 runs (256 atoms): 189 to 1,199 s each on 8 vCPUs (Intel Xeon)."]}